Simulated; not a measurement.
{"material": "P6₃/mmc V₂GaC(0001) on F-43m SiC(110)", "family": "metals on semiconductors and insulators", "design": {"substrate": "SiC", "film": "V2GaC", "fit": 1}, "method": "One abrupt interface between two stoichiometric slabs in vacuum, at 0 K, with the film strained to the substrate. Indices are on the axes of each space group's standard setting. Each crystal was relaxed beforehand in r²SCAN+rVV10 in VASP. The learned potential PET-MAD ranked its faces and endings, and with D3 chose the arrangement, and but for magnetic metals and some other magnets set the film's thinning and inner displacements and each slab's far face, which DFT holds as they are. r²SCAN+rVV10 in our DFT code (PAW, 480 eV, dipole correction) relaxed up to 6 Å on each side of the interface, and the same atoms of each slab alone, for up to three pairs of endings. The values are those of the pair with the highest work of separation less the cost of its two cuts, which is the potential's less what the bare slabs gain in DFT. Band edges are those of the unstrained bulk crystals in HSE06, plus any spin–orbit shift from r²SCAN in VASP, lined up by the atoms' potentials in each slab's middle, and followed to the interface along any field there.", "check_against_measurements": {"summary": "The barriers were compared with published measurements on 249 pairs, whatever face was measured and with a pair's two barriers related by its measured gap, and were 0.45 eV off for electrons and 0.53 for holes (root mean square), with the largest misses on wide gaps. Their differences between two substrates under one metal beat predicting none, though for electrons only narrowly without the gaps of over 5 eV, but those between two metals on one substrate didn't: they were 0.44 eV off against 0.38, though 70% of those measured at 0.2 eV or more had the right sign. The works were compared with those of 62 pairs, mostly from liquid drops on ceramics or glass and then raised by 28% (the median by which the solid metals' calculated surface energies exceed their liquids' measured surface tensions), and were 0.76 J/m² too high on average, most of all on nitrides, SiC and diamond, and their differences were worse than predicting none (1.04 against 0.54 J/m²). The dipole is unchecked. Where two metals' barriers were calculated to differ by 0.65 eV or more, the measured difference was typically a third of that, so a ranking of metals is the calculation's, and may not hold in real contacts. The 25 electron barriers that were calculated at 0.6 eV or less, with 1.5 eV or more for holes, were 0.5 eV too low on average. About a fifth of the library was added after this comparison: most of its magnets, ordered alloys and semimetals, every crystal of over 24 atoms, and those with Pr, Nd or a noble gas. Eleven electron barriers with those metals, seven of them Cr's, were then 0.77 eV off, or 0.43 without Cr on BN, which was 2.2 eV too low. Three more were stopped unfinished.", "properties": {"electron barrier": {"bar": "missed, with an error in a change of substrate of 0.63 eV, against a bar of 0.40 and 1.31 for predicting no change", "least_change_taken_as_resolved": "0.65 eV"}, "hole barrier": {"bar": "missed, with an error in a change of substrate of 0.80 eV, against a bar of 0.40 and 1.71 for predicting no change", "least_change_taken_as_resolved": "0.8 eV"}}, "failed": {"a barrier's change between two metals on one substrate": "an error of 0.44 eV, against a bar of 0.40 and 0.38 for predicting no change", "work of separation": "an error in a change of 1.04 J/m², against a bar of 0.45 and 0.54 for predicting no change"}}, "known_limit": "Against measurements of liquid metals on crystals with a gap, this method's works of separation did worse than predicting no change. They are those of ideal, clean faces, and can be many times the measured ones, above all on diamond, SiC and nitrides. Our DFT code often warns that a k-mesh, which is shifted off Γ, lacks the crystal's symmetry. For 107 bulk crystals with that warning, the HSE06 gaps were within 0.1 eV of VASP's. Its effect on the slabs is untested.", "warnings": ["Nothing tests how far the two crystals would react in time, or whether this interface could be grown. Other faces, endings or oxygen contents can give very different values."], "caution": "Some of these results are doubtful; see the notes after them.", "substrate": {"formula": "SiC", "space_group": "F-43m", "lattice_lengths_A": [4.35, 4.35, 4.35], "face": "(110)", "cells_in_the_ending": 1, "outer_planes_before_relaxing": "SiC, SiC at 1.5 Å", "on_the_relaxed_bare_face": "each element's outermost atom lies at a depth of 0.0 Å for C and 0.2 Å for Si", "hse06_gap_eV": 2.22, "r2scan_rvv10_gap_without_spin_orbit_coupling_eV": 1.68, "spin_orbit_coupling_included": false, "bare_ionisation_energy_eV": 6.72, "bare_electron_affinity_eV": 4.5}, "film": {"formula": "V2GaC", "space_group": "P6_3/mmc", "lattice_lengths_A": [2.912, 2.912, 12.758], "face": "(0001)", "cells_in_the_ending": 1, "outer_planes_before_relaxing": "V, C at 1.1 Å, V at 2.2 Å", "on_the_relaxed_bare_face": "each element's outermost atom lies at a depth of 0.0 Å for V, 1.0 Å for C and 4.3 Å for Ga", "note": "The lattice lengths are the unstrained crystal's, and the bare levels the strained film's.", "bare_work_function_eV": 4.89}, "fit": "13 cells of V₂GaC(0001) on 7 of SiC(110), with [5-4-10] along [1-11], in 93.7 Å² and 272 atoms; the film is strained by +0.5% and −2.4% in the plane and +0.7% along its normal", "values": {"electron_barrier_eV": 0.34, "hole_barrier_eV": 1.88, "work_of_separation_J_per_m2": 4.67, "shortest_distance_across_A": 2.09, "interface_dipole_eV": 0.05}, "standard_errors": {}, "definitions": {"electron_barrier_eV": "The substrate's conduction edge less the Fermi level.", "hole_barrier_eV": "The Fermi level less the substrate's valence edge.", "work_of_separation_J_per_m2": "The energy to part the interface into two relaxed slabs, with the film still strained.", "shortest_distance_across_A": "The shortest distance between an atom of the substrate and one of the film.", "interface_dipole_eV": "How far joining raises the film's levels against the substrate's, from where a common vacuum level puts them."}, "search": ["the learned potential PET-MAD, with D3's dispersion, relaxed 32 placings of 2 pairs of endings, and has a work of separation of 5.17 J/m² for this one", "SiC ends, before relaxing and in one cell of its face, in SiC, SiC at 1.5 Å", "V₂GaC ends, before relaxing and in one cell of its face, in V, C at 1.1 Å, V at 2.2 Å"], "other_endings": [], "bonding": "shortest distance across 2.09 Å (V–C, the film's atom first); contacts within 1.17 times their covalent radii and 0.7 Å of both atoms' shortest: V–C 14.9 per nm² at 2.09–2.56 Å, V–Si 21.4 per nm² at 2.42–3.08 Å", "structure": {"cell_A": [[-6.152, 4.35, 0.0], [-9.228, -8.701, 0.0], [0.0, 0.0, 43.2]], "symbols": "Si C Si C Si C Si C Si C Si C Si C Si C Si C Si C Si C Si C Si C Si C Si C Si C Si C Si C Si C Si C Si C Si C Si C Si C Si C Si C Si C Si C Si C Si C Si C Si C Si C Si C Si C Si C Si C Si C Si C Si C Si C Si C Si C Si C Si C Si C Si C Si C Si C Si C Si C Si C Si C Si C Si C Si C Si C Si C Si C Si C Si C Si C Si C Si C Si C Si C Si C Si C Si C Si C Si C Si C Si C Si C Si C Si C Si C Si C Si C Si C Si C Si C Si C Si C Ga V C V Ga V C V Ga V C V Ga V C V Ga V C V Ga V C V Ga V C V Ga V C V Ga V C V Ga V C V Ga V C V Ga V C V Ga V C V Ga V C V Ga V C V Ga V C V Ga V C V Ga V C V Ga V C V Ga V C V Ga V C V Ga V C V Ga V C V Ga V C V Ga V C V Ga V C V", "substrate_atoms": 168, "positions_from_the_learned_potential_A": [[-10.77, -2.4, 7.08], [-12.31, -3.22, 6.84], [-12.31, -4.35, 8.31], [-10.77, -1.06, 8.35], [-10.77, -2.18, 9.92], [-12.31, -3.27, 9.89], [-12.31, -4.35, 11.43], [-10.77, -1.08, 11.44], [-10.77, -2.18, 12.97], [-12.3, -3.26, 12.97], [-12.3, -4.35, 14.51], [-10.77, -1.09, 14.51], [-10.77, -2.18, 16.05], [-12.3, -3.26, 16.05], [-12.3, -4.35, 17.59], [-10.77, -1.09, 17.59], [-10.77, -2.17, 19.14], [-12.3, -3.26, 19.13], [-12.28, -4.37, 20.65], [-10.78, -1.08, 20.7], [-10.77, -2.17, 22.26], [-12.26, -3.29, 22.2], [-12.18, -4.47, 23.66], [-10.8, -1.11, 23.84], [-7.69, -2.4, 7.08], [-9.23, -3.22, 6.84], [-9.23, -4.35, 8.31], [-7.69, -1.06, 8.35], [-7.69, -2.18, 9.92], [-9.23, -3.27, 9.89], [-9.23, -4.35, 11.43], [-7.69, -1.08, 11.44], [-7.69, -2.18, 12.97], [-9.23, -3.26, 12.97], [-9.23, -4.35, 14.51], [-7.69, -1.09, 14.51], [-7.69, -2.18, 16.05], [-9.23, -3.26, 16.05], [-9.23, -4.35, 17.59], [-7.69, -1.09, 17.59], [-7.7, -2.17, 19.13], [-9.23, -3.26, 19.13], [-9.22, -4.35, 20.66], [-7.72, -1.07, 20.68], [-7.73, -2.12, 22.26], [-9.22, -3.25, 22.21], [-9.17, -4.4, 23.68], [-7.78, -1.0, 23.83], [-7.69, 1.95, 7.08], [-9.23, 1.13, 6.84], [-9.23, 0.0, 8.31], [-1.54, -1.06, 8.35], [-7.69, 2.17, 9.92], [-9.23, 1.08, 9.89], [-9.23, 0.0, 11.43], [-1.54, -1.08, 11.44], [-7.69, 2.18, 12.97], [-9.23, 1.09, 12.97], [-9.23, 0.0, 14.51], [-1.54, -1.09, 14.51], [-7.69, 2.18, 16.05], [-9.23, 1.09, 16.05], [-9.23, 0.0, 17.59], [-1.54, -1.09, 17.59], [-7.69, 2.17, 19.1], [-9.24, 1.09, 19.11], [-9.26, 0.02, 20.64], [-1.54, -1.08, 20.63], [-7.71, 2.2, 22.16], [-9.29, 1.16, 22.14], [-9.35, 0.08, 23.63], [-1.5, -1.12, 23.69], [-4.62, -2.4, 7.08], [-6.15, -3.22, 6.84], [-6.15, -4.35, 8.31], [-4.62, -1.06, 8.35], [-4.62, -2.18, 9.92], [-6.15, -3.27, 9.89], [-6.15, -4.35, 11.43], [-4.62, -1.08, 11.44], [-4.61, -2.18, 12.97], [-6.15, -3.26, 12.97], [-6.15, -4.35, 14.51], [-4.61, -1.09, 14.51], [-4.61, -2.18, 16.05], [-6.15, -3.26, 16.05], [-6.15, -4.35, 17.59], [-4.61, -1.09, 17.59], [-4.62, -2.17, 19.12], [-6.16, -3.26, 19.13], [-6.16, -4.33, 20.67], [-4.63, -1.07, 20.66], [-4.66, -2.08, 22.25], [-6.19, -3.2, 22.2], [-6.19, -4.32, 23.67], [-4.7, -0.93, 23.81], [-4.62, 1.95, 7.08], [-6.15, 1.13, 6.84], [-6.15, 0.0, 8.31], [-13.84, -5.41, 8.35], [-4.62, 2.17, 9.92], [-6.15, 1.08, 9.89], [-6.15, 0.0, 11.43], [-13.84, -5.43, 11.44], [-4.61, 2.18, 12.97], [-6.15, 1.09, 12.97], [-6.15, 0.0, 14.51], [-13.84, -5.44, 14.51], [-4.61, 2.18, 16.05], [-6.15, 1.09, 16.05], [-6.15, 0.0, 17.59], [-13.84, -5.44, 17.59], [-4.61, 2.17, 19.11], [-6.16, 1.09, 19.1], [-6.17, 0.0, 20.61], [-13.82, -5.45, 20.64], [-4.59, 2.14, 22.16], [-6.18, 1.13, 22.08], [-6.26, 0.13, 23.6], [-4.5, 3.13, 23.7], [-10.77, -6.75, 7.08], [-3.08, 1.13, 6.84], [-3.08, 0.0, 8.31], [-10.77, -5.41, 8.35], [-10.77, -6.53, 9.92], [-3.08, 1.08, 9.89], [-3.08, 0.0, 11.43], [-10.77, -5.43, 11.44], [-10.77, -6.53, 12.97], [-3.08, 1.09, 12.97], [-3.08, -0.0, 14.51], [-10.77, -5.44, 14.51], [-10.77, -6.53, 16.05], [-3.08, 1.09, 16.05], [-3.08, 0.0, 17.59], [-10.77, -5.44, 17.59], [-10.76, -6.53, 19.12], [-3.07, 1.09, 19.1], [-3.07, -0.01, 20.61], [-10.74, -5.45, 20.68], [-10.72, -6.57, 22.21], [-3.05, 1.08, 22.12], [-2.98, 0.07, 23.67], [-10.65, -5.61, 23.79], [-7.69, -6.75, 7.08], [-9.23, -7.57, 6.84], [-9.23, -8.7, 8.31], [-7.69, -5.41, 8.35], [-7.69, -6.53, 9.92], [-9.23, -7.62, 9.89], [-9.23, -8.7, 11.43], [-7.69, -5.43, 11.44], [-7.69, -6.53, 12.97], [-9.23, -7.61, 12.97], [-15.38, -4.35, 14.51], [-7.69, -5.44, 14.51], [-7.69, -6.53, 16.05], [-9.23, -7.61, 16.05], [-6.15, 4.35, 17.59], [-7.69, -5.44, 17.59], [-7.68, -6.52, 19.13], [-9.22, -7.61, 19.12], [-6.13, 4.33, 20.62], [-7.68, -5.44, 20.7], [-7.65, -6.55, 22.25], [-9.17, -7.64, 22.16], [-15.24, -4.43, 23.65], [-7.64, -5.55, 23.83], [-14.88, -4.27, 36.36], [-8.89, -6.95, 34.26], [-10.22, -7.95, 33.15], [-14.87, -4.27, 32.03], [-8.89, -6.94, 29.93], [-14.92, -4.22, 27.82], [-10.27, -7.89, 26.72], [-8.93, -6.87, 25.54], [-12.04, -3.94, 36.36], [-12.2, -2.26, 34.26], [-13.54, -3.27, 33.15], [-12.03, -3.94, 32.03], [-12.19, -2.26, 29.93], [-12.08, -3.87, 27.8], [-13.59, -3.21, 26.67], [-12.2, -2.22, 25.51], [-10.39, -6.28, 36.36], [-10.54, -4.6, 34.26], [-11.88, -5.61, 33.15], [-10.38, -6.28, 32.03], [-10.55, -4.58, 29.92], [-10.4, -6.25, 27.85], [-11.96, -5.56, 26.75], [-10.62, -4.61, 25.66], [-10.86, -1.26, 36.36], [-4.87, -3.94, 34.26], [-6.2, -4.94, 33.15], [-10.85, -1.26, 32.03], [-4.85, -3.96, 29.93], [-10.82, -1.3, 27.81], [-6.17, -4.97, 26.73], [-4.77, -4.03, 25.63], [-9.2, -3.6, 36.36], [-9.36, -1.93, 34.26], [-10.7, -2.93, 33.15], [-9.19, -3.6, 32.03], [-9.33, -1.94, 29.92], [-9.2, -3.57, 27.78], [-10.7, -2.91, 26.66], [-9.31, -1.93, 25.51], [-7.55, -5.95, 36.36], [-7.71, -4.27, 34.26], [-9.04, -5.28, 33.15], [-7.54, -5.95, 32.03], [-7.7, -4.27, 29.92], [-7.55, -5.95, 27.82], [-9.07, -5.26, 26.73], [-7.69, -4.33, 25.66], [-8.02, -0.93, 36.36], [-8.18, 0.75, 34.26], [-9.51, -0.26, 33.15], [-8.01, -0.93, 32.03], [-8.15, 0.72, 29.93], [-7.96, -0.97, 27.8], [-9.43, -0.31, 26.71], [-8.05, 0.7, 25.57], [-6.36, -3.27, 36.36], [-6.52, -1.59, 34.26], [-7.86, -2.6, 33.15], [-6.35, -3.27, 32.03], [-6.5, -1.62, 29.93], [-6.33, -3.28, 27.79], [-7.82, -2.61, 26.66], [-6.44, -1.62, 25.54], [-6.84, 1.75, 36.36], [-7.0, 3.43, 34.26], [-2.18, -1.93, 33.15], [-6.83, 1.75, 32.03], [-6.99, 3.42, 29.93], [-6.82, 1.72, 27.82], [-2.19, -1.97, 26.74], [-0.98, -0.88, 25.68], [-5.18, -0.59, 36.36], [-5.34, 1.08, 34.26], [-6.67, 0.08, 33.15], [-5.17, -0.59, 32.03], [-5.33, 1.07, 29.94], [-5.15, -0.62, 27.83], [-6.6, 0.04, 26.7], [-5.25, 1.12, 25.58], [-3.52, -2.94, 36.36], [-3.68, -1.26, 34.26], [-5.02, -2.26, 33.15], [-3.51, -2.94, 32.03], [-3.67, -1.29, 29.93], [-3.47, -2.99, 27.82], [-4.98, -2.32, 26.72], [-3.7, -1.29, 25.66], [-4.0, 2.08, 36.36], [-13.38, -4.94, 34.26], [-5.49, 2.75, 33.15], [-3.99, 2.08, 32.03], [-13.39, -4.92, 29.92], [-4.02, 2.1, 27.84], [-5.56, 2.77, 26.72], [-13.53, -4.9, 25.65], [-2.34, -0.26, 36.36], [-2.5, 1.42, 34.26], [-3.83, 0.41, 33.15], [-2.33, -0.26, 32.03], [-2.5, 1.43, 29.94], [-2.35, -0.24, 27.85], [-3.83, 0.41, 26.74], [-2.51, 1.52, 25.63]], "relaxed_positions_A": [[-10.77, -2.4, 7.08], [-12.31, -3.22, 6.84], [-12.31, -4.35, 8.31], [-10.77, -1.06, 8.35], [-10.77, -2.18, 9.92], [-12.31, -3.27, 9.89], [-12.31, -4.35, 11.43], [-10.77, -1.08, 11.44], [-10.77, -2.18, 12.97], [-12.3, -3.26, 12.97], [-12.3, -4.35, 14.51], [-10.77, -1.09, 14.51], [-10.77, -2.18, 16.05], [-12.3, -3.26, 16.05], [-12.3, -4.35, 17.59], [-10.77, -1.09, 17.59], [-10.77, -2.17, 19.14], [-12.3, -3.26, 19.13], [-12.3, -4.36, 20.66], [-10.78, -1.08, 20.7], [-10.78, -2.16, 22.27], [-12.29, -3.27, 22.21], [-12.22, -4.45, 23.67], [-10.81, -1.12, 23.88], [-7.69, -2.4, 7.08], [-9.23, -3.22, 6.84], [-9.23, -4.35, 8.31], [-7.69, -1.06, 8.35], [-7.69, -2.18, 9.92], [-9.23, -3.27, 9.89], [-9.23, -4.35, 11.43], [-7.69, -1.08, 11.44], [-7.69, -2.18, 12.97], [-9.23, -3.26, 12.97], [-9.23, -4.35, 14.51], [-7.69, -1.09, 14.51], [-7.69, -2.18, 16.05], [-9.23, -3.26, 16.05], [-9.23, -4.35, 17.59], [-7.69, -1.09, 17.59], [-7.7, -2.17, 19.14], [-9.23, -3.26, 19.13], [-9.23, -4.35, 20.67], [-7.72, -1.08, 20.69], [-7.73, -2.12, 22.28], [-9.23, -3.25, 22.23], [-9.19, -4.41, 23.7], [-7.78, -1.01, 23.88], [-7.69, 1.95, 7.08], [-9.23, 1.13, 6.84], [-9.23, 0.0, 8.31], [-1.54, -1.06, 8.35], [-7.69, 2.17, 9.92], [-9.23, 1.08, 9.89], [-9.23, 0.0, 11.43], [-1.54, -1.08, 11.44], [-7.69, 2.18, 12.97], [-9.23, 1.09, 12.97], [-9.23, 0.0, 14.51], [-1.54, -1.09, 14.51], [-7.69, 2.18, 16.05], [-9.23, 1.09, 16.05], [-9.23, 0.0, 17.59], [-1.54, -1.09, 17.59], [-7.7, 2.17, 19.12], [-9.24, 1.09, 19.12], [-9.25, 0.02, 20.65], [-1.55, -1.09, 20.64], [-7.7, 2.19, 22.19], [-9.28, 1.14, 22.16], [-9.34, 0.08, 23.68], [-1.52, -1.09, 23.69], [-4.62, -2.4, 7.08], [-6.15, -3.22, 6.84], [-6.15, -4.35, 8.31], [-4.62, -1.06, 8.35], [-4.62, -2.18, 9.92], [-6.15, -3.27, 9.89], [-6.15, -4.35, 11.43], [-4.62, -1.08, 11.44], [-4.61, -2.18, 12.97], [-6.15, -3.26, 12.97], [-6.15, -4.35, 14.51], [-4.61, -1.09, 14.51], [-4.61, -2.18, 16.05], [-6.15, -3.26, 16.05], [-6.15, -4.35, 17.59], [-4.61, -1.09, 17.59], [-4.62, -2.17, 19.13], [-6.16, -3.26, 19.13], [-6.17, -4.33, 20.67], [-4.64, -1.08, 20.66], [-4.65, -2.11, 22.25], [-6.19, -3.21, 22.22], [-6.2, -4.33, 23.7], [-4.68, -1.0, 23.8], [-4.62, 1.95, 7.08], [-6.15, 1.13, 6.84], [-6.15, 0.0, 8.31], [-13.84, -5.41, 8.35], [-4.62, 2.17, 9.92], [-6.15, 1.08, 9.89], [-6.15, 0.0, 11.43], [-13.84, -5.43, 11.44], [-4.61, 2.18, 12.97], [-6.15, 1.09, 12.97], [-6.15, 0.0, 14.51], [-13.84, -5.44, 14.51], [-4.61, 2.18, 16.05], [-6.15, 1.09, 16.05], [-6.15, 0.0, 17.59], [-13.84, -5.44, 17.59], [-4.61, 2.17, 19.12], [-6.16, 1.09, 19.1], [-6.17, 0.0, 20.63], [-13.84, -5.44, 20.65], [-4.6, 2.15, 22.19], [-6.19, 1.11, 22.11], [-6.22, 0.12, 23.66], [-4.55, 3.16, 23.71], [-10.77, -6.75, 7.08], [-3.08, 1.13, 6.84], [-3.08, 0.0, 8.31], [-10.77, -5.41, 8.35], [-10.77, -6.53, 9.92], [-3.08, 1.08, 9.89], [-3.08, 0.0, 11.43], [-10.77, -5.43, 11.44], [-10.77, -6.53, 12.97], [-3.08, 1.09, 12.97], [-3.08, 0.0, 14.51], [-10.77, -5.44, 14.51], [-10.77, -6.53, 16.05], [-3.08, 1.09, 16.05], [-3.08, 0.0, 17.59], [-10.77, -5.44, 17.59], [-10.76, -6.53, 19.13], [-3.08, 1.09, 19.11], [-3.08, -0.01, 20.63], [-10.76, -5.44, 20.68], [-10.75, -6.56, 22.22], [-3.07, 1.09, 22.13], [-3.01, 0.07, 23.69], [-10.69, -5.58, 23.79], [-7.69, -6.75, 7.08], [-9.23, -7.57, 6.84], [-9.23, -8.7, 8.31], [-7.69, -5.41, 8.35], [-7.69, -6.53, 9.92], [-9.23, -7.62, 9.89], [-9.23, -8.7, 11.43], [-7.69, -5.43, 11.44], [-7.69, -6.53, 12.97], [-9.23, -7.61, 12.97], [-15.38, -4.35, 14.51], [-7.69, -5.44, 14.51], [-7.69, -6.53, 16.05], [-9.23, -7.61, 16.05], [-6.15, 4.35, 17.59], [-7.69, -5.44, 17.59], [-7.69, -6.52, 19.14], [-9.23, -7.61, 19.12], [-6.15, 4.34, 20.64], [-7.69, -5.44, 20.7], [-7.68, -6.54, 22.25], [-9.2, -7.62, 22.17], [-15.28, -4.39, 23.67], [-7.66, -5.55, 23.86], [-14.86, -4.29, 36.37], [-8.87, -6.97, 34.28], [-10.2, -7.97, 33.16], [-14.85, -4.3, 32.05], [-8.84, -6.96, 29.96], [-14.87, -4.24, 27.86], [-10.23, -7.93, 26.75], [-8.89, -6.89, 25.59], [-12.02, -3.96, 36.37], [-12.18, -2.28, 34.28], [-13.51, -3.29, 33.16], [-12.01, -3.96, 32.05], [-12.15, -2.27, 29.95], [-12.05, -3.89, 27.83], [-13.55, -3.22, 26.7], [-12.16, -2.22, 25.53], [-10.36, -6.3, 36.37], [-10.52, -4.63, 34.28], [-11.86, -5.63, 33.16], [-10.35, -6.3, 32.05], [-10.51, -4.6, 29.94], [-10.38, -6.26, 27.87], [-11.93, -5.58, 26.79], [-10.61, -4.63, 25.68], [-10.84, -1.28, 36.37], [-4.84, -3.96, 34.28], [-6.18, -4.96, 33.16], [-10.83, -1.28, 32.05], [-4.81, -3.97, 29.95], [-10.8, -1.3, 27.84], [-6.16, -4.99, 26.77], [-4.76, -4.06, 25.66], [-9.18, -3.63, 36.37], [-9.34, -1.95, 34.28], [-10.67, -2.95, 33.16], [-9.17, -3.63, 32.05], [-9.3, -1.95, 29.95], [-9.18, -3.58, 27.81], [-10.68, -2.92, 26.69], [-9.28, -1.93, 25.52], [-7.53, -5.97, 36.37], [-7.68, -4.29, 34.28], [-9.02, -5.3, 33.16], [-7.51, -5.97, 32.05], [-7.66, -4.28, 29.94], [-7.53, -5.96, 27.84], [-9.06, -5.27, 26.78], [-7.68, -4.34, 25.68], [-8.0, -0.95, 36.37], [-8.16, 0.73, 34.28], [-9.49, -0.28, 33.16], [-7.99, -0.95, 32.05], [-8.12, 0.7, 29.96], [-7.94, -0.99, 27.84], [-9.41, -0.33, 26.76], [-8.03, 0.65, 25.63], [-6.34, -3.29, 36.37], [-6.5, -1.61, 34.28], [-7.83, -2.62, 33.16], [-6.33, -3.29, 32.05], [-6.45, -1.64, 29.96], [-6.31, -3.29, 27.81], [-7.79, -2.63, 26.68], [-6.42, -1.62, 25.57], [-6.82, 1.73, 36.37], [-6.97, 3.41, 34.28], [-2.16, -1.95, 33.16], [-6.8, 1.73, 32.05], [-6.94, 3.39, 29.96], [-6.79, 1.69, 27.86], [-2.15, -2.01, 26.75], [-0.92, -0.92, 25.7], [-5.16, -0.61, 36.37], [-5.32, 1.06, 34.28], [-6.65, 0.06, 33.16], [-5.15, -0.61, 32.05], [-5.29, 1.04, 29.96], [-5.11, -0.65, 27.86], [-6.57, 0.01, 26.76], [-5.23, 1.12, 25.64], [-3.5, -2.96, 36.37], [-3.66, -1.28, 34.28], [-4.99, -2.29, 33.16], [-3.49, -2.96, 32.05], [-3.61, -1.31, 29.96], [-3.45, -3.01, 27.84], [-4.94, -2.33, 26.72], [-3.66, -1.31, 25.66], [-3.98, 2.06, 36.37], [-13.36, -4.96, 34.28], [-5.47, 2.73, 33.16], [-3.96, 2.06, 32.05], [-13.34, -4.95, 29.95], [-3.99, 2.09, 27.87], [-5.53, 2.74, 26.77], [-13.49, -4.93, 25.69], [-2.32, -0.28, 36.37], [-2.48, 1.4, 34.28], [-3.81, 0.39, 33.16], [-2.31, -0.28, 32.05], [-2.46, 1.39, 29.96], [-2.3, -0.29, 27.88], [-3.79, 0.38, 26.77], [-2.5, 1.47, 25.7]], "largest_force_eV_per_A": 0.052}, "notes_on_the_results": {"warnings": ["Alone, the slab of SiC has states deep in its gap, as a face that isn't fully reconstructed does. Its bare levels, the dipole and the work may therefore be far from a real surface's, and so may the line-up where the crystals hardly bond."]}, "run_times": ["structure search with the learned potential PET-MAD and D3 (272 atoms): 746 s on 16 vCPUs (AMD EPYC).", "r²SCAN+rVV10 potentials and edges of a bulk crystal in our DFT code (2 atoms): 6 s on 16 vCPUs (Intel Xeon).", "HSE06 band edges of a bulk crystal in our DFT code (2 atoms): 8 s on 16 vCPUs (Intel Xeon).", "r²SCAN+rVV10 relaxation of a slab in our DFT code, 3 runs (104 to 272 atoms): 93 to 768 s each on 16 vCPUs (Intel Xeon).", "r²SCAN+rVV10 single point of a slab in our DFT code (272 atoms): 387 s on 60 vCPUs (Intel Xeon).", "r²SCAN+rVV10 single point of a slab in our DFT code, 2 runs (104 to 168 atoms): 120 to 140 s each on 16 vCPUs (Intel Xeon)."]}